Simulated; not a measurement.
{"material": "P6/mmm LaCu₂(10-10) on Pnma LaYO₃(100)", "family": "metals on semiconductors and insulators", "design": {"substrate": "LaYO3", "film": "LaCu2", "fit": 1}, "method": "One abrupt interface between two stoichiometric slabs in vacuum, at 0 K, with the film strained to the substrate. Indices are on the axes of each space group's standard setting. Each crystal was relaxed beforehand in r²SCAN+rVV10 in VASP. The learned potential PET-MAD ranked its faces and endings, and with D3 chose the arrangement, and but for magnetic metals and some other magnets set the film's thinning and inner displacements and each slab's far face, which DFT holds as they are. r²SCAN+rVV10 in our DFT code (PAW, 480 eV, dipole correction) relaxed up to 6 Å on each side of the interface, and the same atoms of each slab alone, for up to three pairs of endings. The values are those of the pair with the highest work of separation less the cost of its two cuts, which is the potential's less what the bare slabs gain in DFT. Band edges are those of the unstrained bulk crystals in HSE06, plus any spin–orbit shift from r²SCAN in VASP, lined up by the atoms' potentials in each slab's middle, and followed to the interface along any field there.", "check_against_measurements": {"summary": "The barriers were compared with published measurements on 249 pairs, whatever face was measured and with a pair's two barriers related by its measured gap, and were 0.45 eV off for electrons and 0.53 for holes (root mean square), with the largest misses on wide gaps. Their differences between two substrates under one metal beat predicting none, though for electrons only narrowly without the gaps of over 5 eV, but those between two metals on one substrate didn't: they were 0.44 eV off against 0.38, though 70% of those measured at 0.2 eV or more had the right sign. The works were compared with those of 62 pairs, mostly from liquid drops on ceramics or glass and then raised by 28% (the median by which the solid metals' calculated surface energies exceed their liquids' measured surface tensions), and were 0.76 J/m² too high on average, most of all on nitrides, SiC and diamond, and their differences were worse than predicting none (1.04 against 0.54 J/m²). The dipole is unchecked. Where two metals' barriers were calculated to differ by 0.65 eV or more, the measured difference was typically a third of that, so a ranking of metals is the calculation's, and may not hold in real contacts. The 25 electron barriers that were calculated at 0.6 eV or less, with 1.5 eV or more for holes, were 0.5 eV too low on average. About a fifth of the library was added after this comparison: most of its magnets, ordered alloys and semimetals, every crystal of over 24 atoms, and those with Pr, Nd or a noble gas. Eleven electron barriers with those metals, seven of them Cr's, were then 0.77 eV off, or 0.43 without Cr on BN, which was 2.2 eV too low. Three more were stopped unfinished.", "properties": {"electron barrier": {"bar": "missed, with an error in a change of substrate of 0.63 eV, against a bar of 0.40 and 1.31 for predicting no change", "least_change_taken_as_resolved": "0.65 eV"}, "hole barrier": {"bar": "missed, with an error in a change of substrate of 0.80 eV, against a bar of 0.40 and 1.71 for predicting no change", "least_change_taken_as_resolved": "0.8 eV"}}, "failed": {"a barrier's change between two metals on one substrate": "an error of 0.44 eV, against a bar of 0.40 and 0.38 for predicting no change", "work of separation": "an error in a change of 1.04 J/m², against a bar of 0.45 and 0.54 for predicting no change"}}, "known_limit": "Against measurements of liquid metals on crystals with a gap, this method's works of separation did worse than predicting no change. They are those of ideal, clean faces, and can be many times the measured ones, above all on diamond, SiC and nitrides.", "warnings": ["Nothing tests how far the two crystals would react in time, or whether this interface could be grown. Other faces, endings or oxygen contents can give very different values."], "substrate": {"formula": "LaYO3", "space_group": "Pnma", "lattice_lengths_A": [6.075, 8.487, 5.868], "face": "(100)", "cells_in_the_ending": 1, "outer_planes_before_relaxing": "O₂, LaO at 0.8 Å, Y₂ at 1.2 Å, LaO at 1.5 Å", "on_the_relaxed_bare_face": "each element's outermost atom lies at a depth of 0.0 Å for O, 0.6 Å for La and 0.8 Å for Y", "hse06_gap_eV": 6.36, "r2scan_rvv10_gap_without_spin_orbit_coupling_eV": 4.99, "spin_orbit_coupling_included": true, "bare_ionisation_energy_eV": 6.52, "bare_electron_affinity_eV": 0.17}, "film": {"formula": "LaCu2", "space_group": "P6/mmm", "lattice_lengths_A": [4.283, 4.283, 3.848], "face": "(10-10)", "cells_in_the_ending": 1, "outer_planes_before_relaxing": "Cu, La at 1.2 Å, Cu at 2.5 Å", "on_the_relaxed_bare_face": "each element's outermost atom lies at a depth of 0.0 Å for Cu and 1.1 Å for La", "note": "The lattice lengths are the unstrained crystal's, and the bare levels the strained film's.", "bare_work_function_eV": 4.01}, "fit": "6 cells of LaCu₂(10-10) on 2 of LaYO₃(100), with [1-210] along [010], in 99.6 Å² and 192 atoms; the film is strained by +1.7% and −0.9% in the plane and −0.1% along its normal", "values": {"electron_barrier_eV": 2.14, "hole_barrier_eV": 4.22, "work_of_separation_J_per_m2": 1.56, "shortest_distance_across_A": 1.99, "interface_dipole_eV": 1.71}, "standard_errors": {}, "definitions": {"electron_barrier_eV": "The substrate's conduction edge less the Fermi level.", "hole_barrier_eV": "The Fermi level less the substrate's valence edge.", "work_of_separation_J_per_m2": "The energy to part the interface into two relaxed slabs, with the film still strained.", "shortest_distance_across_A": "The shortest distance between an atom of the substrate and one of the film.", "interface_dipole_eV": "How far joining raises the film's levels against the substrate's, from where a common vacuum level puts them."}, "search": ["the learned potential PET-MAD, with D3's dispersion, relaxed 30 placings of 3 pairs of endings, and has a work of separation of 1.70 J/m² for this one", "LaYO₃ ends, before relaxing and in one cell of its face, in O₂, LaO at 0.8 Å, Y₂ at 1.2 Å, LaO at 1.5 Å", "LaCu₂ ends, before relaxing and in one cell of its face, in Cu, La at 1.2 Å, Cu at 2.5 Å"], "other_endings": ["in the same DFT with LaCu₂ ending in Cu, Cu at 1.2 Å, La at 2.5 Å, which ranks 0.39 J/m² behind: electron barrier 2.93 eV, hole barrier 3.42 eV, dipole +0.99 eV and work of separation 1.25 J/m², with a bare work function of 4.09 eV for LaCu₂ and Cu–O nearest across (its joined cell's furthest atom, of Cu, moved 0.76 Å)", "in the same DFT with LaCu₂ ending in La, Cu at 1.2 Å, Cu at 2.5 Å, which ranks 0.46 J/m² behind: electron barrier 2.01 eV, hole barrier 4.34 eV, dipole +0.59 eV and work of separation 1.17 J/m², with a bare work function of 2.77 eV for LaCu₂ and La–O nearest across (its joined cell's furthest atom, of O, moved 0.55 Å)"], "bonding": "shortest distance across 1.99 Å (Cu–O, the film's atom first); contacts within 1.17 times their covalent radii and 0.7 Å of both atoms' shortest: Cu–O 3.0 per nm² at 1.99–2.22 Å, La–O 4.0 per nm² at 2.31–2.51 Å, Cu–La 3.0 per nm² at 2.88–3.31 Å, Cu–Y 4.0 per nm² at 3.21–3.39 Å", "structure": {"cell_A": [[0.0, 8.487, 0.0], [-11.735, 0.0, 0.0], [0.0, 0.0, 44.8]], "symbols": "O O O La Y Y La O O O O O O La Y Y La O O O O O O La Y Y La O O O O O O La Y Y La O O O O O O La Y Y La O O O O O O La Y Y La O O O O O O La Y Y La O O O O O O La Y Y La O O O O O O La Y Y La O O O O O O La Y Y La O O O O O O La Y Y La O O O O O O La Y Y La O O O Cu La Cu Cu La Cu Cu La Cu Cu La Cu Cu La Cu Cu La Cu Cu La Cu Cu La Cu Cu La Cu Cu La Cu Cu La Cu Cu La Cu Cu La Cu Cu La Cu Cu La Cu Cu La Cu Cu La Cu Cu La Cu Cu La Cu Cu La Cu Cu La Cu Cu La Cu Cu La Cu Cu La Cu", "substrate_atoms": 120, "positions_from_the_learned_potential_A": [[-0.75, 4.11, 6.58], [-0.75, 0.13, 6.58], [-3.59, 2.12, 7.05], [-5.92, 6.36, 7.23], [-2.77, 0.1, 7.44], [-2.77, 4.14, 7.45], [-11.67, 2.12, 7.54], [-2.29, 6.36, 7.65], [-4.6, 4.88, 8.61], [-4.6, 7.86, 8.6], [-1.86, 3.69, 9.32], [-1.86, 0.55, 9.32], [-5.1, 2.12, 9.99], [-3.07, 6.37, 10.08], [-5.84, 0.01, 10.4], [-5.84, 4.23, 10.4], [-2.85, 2.12, 10.76], [-0.72, 6.37, 10.7], [-4.06, 4.83, 11.6], [-4.06, 7.9, 11.6], [-1.13, 3.66, 12.28], [-1.13, 0.59, 12.28], [-3.7, 2.12, 13.1], [-5.77, 6.37, 13.16], [-2.93, 0.0, 13.46], [-2.93, 4.24, 13.46], [-0.09, 2.12, 13.76], [-2.17, 6.37, 13.82], [-4.74, 4.83, 14.64], [-4.74, 7.9, 14.64], [-1.81, 3.66, 15.32], [-1.81, 0.59, 15.32], [-5.1, 2.12, 16.13], [-3.03, 6.37, 16.2], [-5.87, 0.0, 16.5], [-5.87, 4.24, 16.5], [-2.84, 2.12, 16.8], [-0.76, 6.37, 16.86], [-4.06, 4.83, 17.68], [-4.06, 7.9, 17.68], [-1.13, 3.66, 18.36], [-1.13, 0.59, 18.36], [-3.62, 2.12, 19.25], [-5.76, 6.36, 19.22], [-2.9, 8.47, 19.52], [-2.9, 4.26, 19.52], [-0.13, 2.12, 19.86], [-2.16, 6.36, 19.94], [-4.7, 4.86, 20.75], [-4.69, 7.86, 20.74], [-1.68, 3.69, 21.4], [-1.69, 0.57, 21.39], [-5.14, 2.12, 22.01], [-3.11, 6.36, 22.25], [-5.84, 0.03, 22.52], [-5.84, 4.2, 22.53], [-2.95, 2.13, 22.65], [-0.83, 6.36, 22.84], [-3.87, 4.42, 23.56], [-3.86, 8.32, 23.56], [-6.62, 4.11, 6.58], [-6.62, 0.13, 6.58], [-9.45, 2.12, 7.05], [-0.05, 6.36, 7.23], [-8.63, 0.1, 7.44], [-8.63, 4.14, 7.45], [-5.81, 2.12, 7.54], [-8.16, 6.36, 7.65], [-10.47, 4.88, 8.61], [-10.47, 7.86, 8.6], [-7.73, 3.69, 9.32], [-7.73, 0.55, 9.32], [-10.96, 2.12, 9.99], [-8.94, 6.37, 10.08], [-11.71, 0.01, 10.4], [-11.7, 4.23, 10.4], [-8.71, 2.12, 10.76], [-6.59, 6.37, 10.7], [-9.93, 4.83, 11.6], [-9.93, 7.9, 11.6], [-6.99, 3.66, 12.28], [-6.99, 0.59, 12.28], [-9.56, 2.12, 13.1], [-11.64, 6.37, 13.16], [-8.8, 0.0, 13.46], [-8.8, 4.24, 13.46], [-5.96, 2.12, 13.76], [-8.04, 6.37, 13.82], [-10.61, 4.83, 14.64], [-10.61, 7.9, 14.64], [-7.68, 3.66, 15.32], [-7.68, 0.59, 15.32], [-10.97, 2.12, 16.13], [-8.89, 6.37, 16.2], [0.0, 0.0, 16.5], [0.0, 4.24, 16.5], [-8.71, 2.12, 16.8], [-6.63, 6.37, 16.86], [-9.93, 4.83, 17.68], [-9.93, 7.9, 17.68], [-6.99, 3.66, 18.36], [-6.99, 0.59, 18.36], [-9.54, 2.12, 19.28], [-11.64, 6.36, 19.28], [-8.8, 8.47, 19.5], [-8.8, 4.25, 19.49], [-5.95, 2.12, 19.75], [-8.04, 6.36, 19.88], [-10.56, 4.86, 20.84], [-10.55, 7.86, 20.84], [-7.6, 3.65, 21.31], [-7.62, 0.56, 21.33], [-11.06, 2.12, 22.17], [-8.84, 6.36, 22.2], [-11.68, 8.45, 22.68], [-11.66, 4.28, 22.69], [-8.83, 2.13, 22.57], [-6.51, 6.36, 22.73], [-9.51, 4.51, 23.61], [-9.58, 8.14, 23.69], [-10.09, 0.03, 38.22], [-8.13, 6.4, 37.08], [-10.08, 4.28, 35.84], [-10.08, 6.41, 34.65], [-8.12, 4.29, 33.41], [-10.08, 6.41, 32.18], [-10.08, 0.04, 30.94], [-8.05, 6.4, 29.69], [-9.87, 4.28, 28.54], [-9.92, 6.41, 27.33], [-8.38, 4.28, 25.74], [-10.51, 6.52, 24.97], [-10.09, 4.27, 38.22], [-8.13, 2.15, 37.08], [-10.08, 0.04, 35.84], [-10.08, 2.16, 34.65], [-8.12, 0.04, 33.41], [-10.08, 2.16, 32.18], [-10.08, 4.29, 30.94], [-8.06, 2.16, 29.69], [-9.88, 0.05, 28.54], [-9.93, 2.17, 27.3], [-8.33, 0.03, 25.78], [-10.88, 2.16, 25.06], [-2.26, 0.03, 38.22], [-0.3, 6.4, 37.08], [-2.25, 4.28, 35.84], [-2.26, 6.41, 34.65], [-0.3, 4.29, 33.41], [-2.26, 6.41, 32.18], [-2.26, 0.04, 30.94], [-0.31, 6.41, 29.84], [-2.44, 4.33, 28.53], [-2.37, 6.4, 27.08], [-0.3, 4.34, 26.64], [-1.3, 6.4, 24.83], [-2.26, 4.27, 38.22], [-0.3, 2.15, 37.08], [-2.25, 0.04, 35.84], [-2.26, 2.16, 34.65], [-0.3, 0.04, 33.41], [-2.26, 2.16, 32.18], [-2.26, 4.29, 30.94], [-0.31, 2.16, 29.84], [-2.45, 8.47, 28.53], [-2.45, 2.16, 27.33], [-0.32, 0.02, 26.65], [-1.54, 2.18, 25.09], [-6.17, 0.03, 38.22], [-4.22, 6.4, 37.08], [-6.17, 4.28, 35.84], [-6.17, 6.41, 34.65], [-4.21, 4.29, 33.41], [-6.17, 6.41, 32.18], [-6.17, 0.04, 30.94], [-4.29, 6.39, 29.63], [-6.2, 4.3, 28.38], [-6.26, 6.39, 27.02], [-4.15, 4.29, 25.83], [-6.38, 6.37, 24.68], [-6.17, 4.27, 38.22], [-4.22, 2.15, 37.08], [-6.17, 0.04, 35.84], [-6.17, 2.16, 34.65], [-4.21, 0.04, 33.41], [-6.17, 2.16, 32.18], [-6.17, 4.29, 30.94], [-4.28, 2.15, 29.71], [-6.2, 0.0, 28.38], [-6.15, 2.15, 27.17], [-4.16, 8.47, 25.83], [-6.53, 2.15, 24.82]], "relaxed_positions_A": [[-0.75, 4.11, 6.58], [-0.75, 0.13, 6.58], [-3.59, 2.12, 7.05], [-5.92, 6.36, 7.23], [-2.77, 0.1, 7.44], [-2.77, 4.14, 7.45], [-11.67, 2.12, 7.54], [-2.29, 6.36, 7.65], [-4.6, 4.88, 8.61], [-4.6, 7.86, 8.6], [-1.86, 3.69, 9.32], [-1.86, 0.55, 9.32], [-5.1, 2.12, 9.99], [-3.07, 6.37, 10.08], [-5.84, 0.01, 10.4], [-5.84, 4.23, 10.4], [-2.85, 2.12, 10.76], [-0.72, 6.37, 10.7], [-4.06, 4.83, 11.6], [-4.06, 7.9, 11.6], [-1.13, 3.66, 12.28], [-1.13, 0.59, 12.28], [-3.7, 2.12, 13.1], [-5.77, 6.37, 13.16], [-2.93, 0.0, 13.46], [-2.93, 4.24, 13.46], [-0.09, 2.12, 13.76], [-2.17, 6.37, 13.82], [-4.74, 4.83, 14.64], [-4.74, 7.9, 14.64], [-1.81, 3.66, 15.32], [-1.81, 0.59, 15.32], [-5.1, 2.12, 16.13], [-3.03, 6.37, 16.2], [-5.87, 0.0, 16.5], [-5.87, 4.24, 16.5], [-2.84, 2.12, 16.8], [-0.76, 6.37, 16.86], [-4.06, 4.83, 17.68], [-4.06, 7.9, 17.68], [-1.13, 3.66, 18.36], [-1.13, 0.59, 18.36], [-3.62, 2.12, 19.22], [-5.77, 6.36, 19.25], [-2.9, 8.47, 19.54], [-2.9, 4.26, 19.54], [-0.13, 2.12, 19.89], [-2.16, 6.37, 19.91], [-4.71, 4.83, 20.71], [-4.71, 7.9, 20.71], [-1.67, 3.69, 21.39], [-1.68, 0.56, 21.39], [-5.13, 2.12, 22.03], [-3.05, 6.36, 22.29], [-5.83, 0.02, 22.53], [-5.83, 4.22, 22.53], [-2.94, 2.13, 22.67], [-0.78, 6.36, 22.83], [-3.88, 4.46, 23.55], [-3.87, 8.28, 23.55], [-6.62, 4.11, 6.58], [-6.62, 0.13, 6.58], [-9.45, 2.12, 7.05], [-0.05, 6.36, 7.23], [-8.63, 0.1, 7.44], [-8.63, 4.14, 7.45], [-5.81, 2.12, 7.54], [-8.16, 6.36, 7.65], [-10.47, 4.88, 8.61], [-10.47, 7.86, 8.6], [-7.73, 3.69, 9.32], [-7.73, 0.55, 9.32], [-10.96, 2.12, 9.99], [-8.94, 6.37, 10.08], [-11.71, 0.01, 10.4], [-11.7, 4.23, 10.4], [-8.71, 2.12, 10.76], [-6.59, 6.37, 10.7], [-9.93, 4.83, 11.6], [-9.93, 7.9, 11.6], [-6.99, 3.66, 12.28], [-6.99, 0.59, 12.28], [-9.56, 2.12, 13.1], [-11.64, 6.37, 13.16], [-8.8, 0.0, 13.46], [-8.8, 4.24, 13.46], [-5.96, 2.12, 13.76], [-8.04, 6.37, 13.82], [-10.61, 4.83, 14.64], [-10.61, 7.9, 14.64], [-7.68, 3.66, 15.32], [-7.68, 0.59, 15.32], [-10.97, 2.12, 16.13], [-8.89, 6.37, 16.2], [0.0, 0.0, 16.5], [0.0, 4.24, 16.5], [-8.71, 2.12, 16.8], [-6.63, 6.37, 16.86], [-9.93, 4.83, 17.68], [-9.93, 7.9, 17.68], [-6.99, 3.66, 18.36], [-6.99, 0.59, 18.36], [-9.55, 2.12, 19.24], [-11.64, 6.36, 19.31], [-8.8, 8.48, 19.51], [-8.8, 4.24, 19.51], [-5.94, 2.12, 19.78], [-8.06, 6.36, 19.85], [-10.57, 4.83, 20.81], [-10.56, 7.89, 20.82], [-7.58, 3.65, 21.29], [-7.61, 0.56, 21.33], [-11.04, 2.11, 22.19], [-8.83, 6.35, 22.2], [-11.66, 8.46, 22.72], [-11.64, 4.27, 22.73], [-8.81, 2.14, 22.6], [-6.52, 6.36, 22.7], [-9.48, 4.5, 23.58], [-9.59, 8.06, 23.69], [-10.11, 0.03, 38.32], [-8.16, 6.4, 37.18], [-10.11, 4.29, 35.95], [-10.11, 6.41, 34.75], [-8.15, 4.29, 33.52], [-10.11, 6.41, 32.28], [-10.11, 0.04, 31.04], [-8.08, 6.41, 29.78], [-9.88, 4.3, 28.64], [-9.95, 6.42, 27.38], [-8.43, 4.28, 25.77], [-10.55, 6.58, 25.03], [-10.11, 4.28, 38.32], [-8.16, 2.16, 37.18], [-10.11, 0.04, 35.95], [-10.11, 2.17, 34.75], [-8.15, 0.04, 33.52], [-10.11, 2.17, 32.28], [-10.11, 4.29, 31.04], [-8.11, 2.17, 29.84], [-9.88, 0.04, 28.64], [-10.01, 2.17, 27.41], [-8.37, 0.04, 25.84], [-10.89, 2.17, 25.17], [-2.29, 0.03, 38.32], [-0.33, 6.4, 37.18], [-2.28, 4.29, 35.95], [-2.29, 6.41, 34.75], [-0.33, 4.29, 33.52], [-2.29, 6.41, 32.28], [-2.29, 0.04, 31.04], [-0.33, 6.41, 29.93], [-2.52, 4.34, 28.62], [-2.41, 6.41, 27.18], [-0.34, 4.41, 26.77], [-1.3, 6.42, 24.87], [-2.29, 4.28, 38.32], [-0.33, 2.16, 37.18], [-2.28, 0.04, 35.95], [-2.29, 2.17, 34.75], [-0.33, 0.04, 33.52], [-2.29, 2.17, 32.28], [-2.29, 4.29, 31.04], [-0.33, 2.17, 29.92], [-2.54, 8.48, 28.62], [-2.42, 2.17, 27.43], [-0.37, 0.0, 26.78], [-1.54, 2.2, 25.19], [-6.2, 0.03, 38.32], [-4.24, 6.4, 37.18], [-6.19, 4.29, 35.95], [-6.2, 6.41, 34.75], [-4.24, 4.29, 33.52], [-6.2, 6.41, 32.28], [-6.2, 0.04, 31.04], [-4.32, 6.4, 29.74], [-6.23, 4.32, 28.44], [-6.28, 6.4, 27.05], [-4.17, 4.31, 25.83], [-6.42, 6.38, 24.69], [-6.2, 4.28, 38.32], [-4.24, 2.16, 37.18], [-6.19, 0.04, 35.95], [-6.2, 2.17, 34.75], [-4.24, 0.04, 33.52], [-6.2, 2.17, 32.28], [-6.2, 4.29, 31.04], [-4.3, 2.17, 29.82], [-6.22, -0.0, 28.43], [-6.23, 2.16, 27.27], [-4.17, 8.47, 25.83], [-6.46, 2.15, 24.9]], "largest_force_eV_per_A": 0.049}, "run_times": ["structure search with the learned potential PET-MAD and D3 (192 atoms): 319 s on 16 vCPUs (AMD EPYC).", "r²SCAN+rVV10 potentials and edges of a bulk crystal in our DFT code (20 atoms): 8 s on 16 vCPUs (AMD EPYC).", "HSE06 band edges of a bulk crystal in our DFT code (20 atoms): 29 s on 60 vCPUs (AMD EPYC).", "r²SCAN+rVV10 relaxation of a slab in our DFT code, 6 runs (72 to 192 atoms): 73 to 1,415 s each on 16 vCPUs (AMD EPYC, Intel Xeon).", "r²SCAN+rVV10 single point of a slab in our DFT code, 2 runs (192 atoms): 669 to 723 s each on 60 vCPUs (AMD EPYC, Intel Xeon).", "r²SCAN+rVV10 single point of a slab in our DFT code, 4 runs (72 to 120 atoms): 114 to 197 s each on 16 vCPUs (AMD EPYC, Intel Xeon).", "r²SCAN+rVV10 relaxation of a slab in our DFT code (192 atoms): 3,790 s on 16 vCPUs (AMD EPYC).", "r²SCAN+rVV10 single point of a slab in our DFT code (192 atoms): 3,667 s on 60 vCPUs (Intel Xeon)."]}